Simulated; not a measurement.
{"formula": "Ca11SnSb9", "space_group": "Iba2", "property": "orbital make-up of the electronic states", "method": {"name": "r²SCAN+rVV10, with Löwdin's projections of the states", "program": "our DFT code", "known_error": "In our tests on 61 crystals, our DFT code and VASP agreed within 0.05 eV on a centre and 1 point on a share nine times in ten, but another choice of orbitals often changes a share by 10 to 60% of itself, and typically moves a centre by 0.1 eV, or by 0.3 for an early metal's d and 0.7 for a metal's p."}, "notes": ["Our DFT code projects the states on free atoms' orbitals, made orthogonal by Löwdin's method, and our own script averages over energy, so counts and shares are approximate.", "A shell's centre is the mean energy of the middle 80% of its filled states, over all its element's atoms, and its marks are the means around their 10% and 90% points. Its count includes its share of the bonds, so a formally empty shell has one too.", "Energies are from the Fermi level, and states are counted down to −17 eV. A shell may have gaps between its marks, so its centre is a mean and needn't be a level. Weight in a distant band can pull a mark far out, and the centre too.", "Densities of states are of both spins, and are converged to about 5%, except beside narrow peaks and in dips. Those at the Fermi level are averaged over about 0.1 eV, so beside a steep edge they take in its tail.", "The rest of the states lies in shells that aren't named, such as most elements' outer s, or in no orbital, as between the atoms. Most metals' empty p shells aren't projected on, so their neighbours' counts and shares take in part of that weight.", "The empty d shell of Ca is projected on for the shares, and not for the counts.", "The d shell of Ca is wide enough to take in part of the neighbours' states, so its weight at the Fermi level can be too high.", "These states are calculated without spin–orbit coupling, which would split Sb 5p and Sn 5p."], "structure": {"cell": {"a": 11.898, "b": 12.504, "c": 16.731}, "sites": [["Ca", "4a", 0, 0, 0], ["Ca", "8c", 0.0727, 0.2779, 0.027], ["Ca", "8c", 0.0815, 0.271, 0.3432], ["Ca", "8c", 0.1665, 0.1766, 0.6848], ["Ca", "8c", 0.1827, 0.4468, 0.554], ["Ca", "8c", 0.185, 0.4433, 0.8144], ["Sn", "4a", 0, 0, 0.2937], ["Sb", "4b", 0, 0.5, 0.433], ["Sb", "8c", 0.0337, 0.3911, 0.1872], ["Sb", "8c", 0.1354, 0.1169, 0.1784], ["Sb", "8c", 0.1621, 0.1554, 0.8752], ["Sb", "8c", 0.175, 0.1755, 0.5017]], "relaxed_in": "r²SCAN+rVV10", "starting_structure": "a guess, made by putting other elements into another crystal's structure, and relaxing or resizing it with learned potentials"}, "values": {"filled_shells": {"Sn 5s": {"electrons_per_atom": 1.7, "centre_eV": -7.83, "lower_mark_eV": -10.9, "upper_mark_eV": -1.7}, "Sn 5p": {"electrons_per_atom": 2.7, "centre_eV": null, "lower_mark_eV": null, "upper_mark_eV": -1.7}, "Sb 5s": {"electrons_per_atom": 1.8, "centre_eV": -9.51, "lower_mark_eV": -10.7, "upper_mark_eV": -6.8}, "Sb 5p": {"electrons_per_atom": 4.6, "centre_eV": -2.62, "lower_mark_eV": -4.2, "upper_mark_eV": -1.4}}, "states_at_the_fermi_level_per_eV_per_atom": 0.32, "mean_states_per_eV_per_atom_in_ranges_from_the_fermi_level": {"−1.5 to 0 eV": 0.19, "−0.3 to 0 eV": 0.16, "0 to 0.3 eV": 0.16, "0 to 1.5 eV": 0.5}, "shares_at_the_fermi_level_percent": {"Sb 5p": 45, "Ca 3d": 31, "Sn 5s": 11, "Sn 5p": 3, "Sb 5s": 2, "the rest": 9}, "states_at_the_fermi_level_per_eV_per_atom_of_its_element": {"Ca 3d": 0.19, "Sn 5s": 0.71, "Sn 5p": 0.18, "Sb 5s": 0.014, "Sb 5p": 0.34}}, "ground_state": {"method": "r²SCAN+rVV10", "program": "our DFT code", "energy_above_hull_meV_per_atom": 2, "magnetic_order": "none"}, "notes_on_the_results": {"notes": ["Part of Sn 5p lies far down, among the s bands, which pull its lower mark down to −9.7 eV, and can pull its centre too, which comes out at −4.17 eV, so neither is given as a value.", "Within 1.5 eV of the Fermi level the density of states, per eV and atom and averaged over about 0.1 eV, is highest (1.02) at +1.45 eV. Unaveraged, it is under 0.002, as in a gap or a very light band, from about −0.82 to −0.17 eV.", "The remaining notes are on the crystal's structure and ground state.", "The ground state's Fermi level lies about 0.1 eV above a gap of about 0.7 eV, with 2 electrons between them for every 42 atoms."]}, "run_times": {"this_property": ["Our DFT code, r²SCAN+rVV10 single point with density of states, 2 runs (42 atoms, 4×4×4 k-mesh, 7×7×7 k-mesh for the density of states): 14 to 15 min each on 16 vCPUs (AMD EPYC).", "Of these, the runs added for the analysis of the shells (methods run: r²SCAN+rVV10) used 3.7 vCPU-hours.", "Of these, the runs added for the analysis of the Fermi level (methods run: r²SCAN+rVV10) used 3.9 vCPU-hours.", "A calculation may also rest on runs that weren't added for it."]}}